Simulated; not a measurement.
{"material": "Fm-3m Au(100) on P-3m1 SrZn₂P₂(0001)", "family": "metals on semiconductors and insulators", "design": {"substrate": "SrZn2P2", "film": "Au", "fit": 1}, "method": "One abrupt interface between two stoichiometric slabs in vacuum, at 0 K, with the film strained to the substrate. Indices are on the axes of each space group's standard setting. Each crystal was relaxed beforehand in r²SCAN+rVV10 in VASP. The learned potential PET-MAD ranked its faces and endings, and with D3 chose the arrangement, and but for magnetic metals and some other magnets set the film's thinning and inner displacements and each slab's far face, which DFT holds as they are. r²SCAN+rVV10 in our DFT code (PAW, 480 eV, dipole correction) relaxed up to 6 Å on each side of the interface, and the same atoms of each slab alone, for up to three pairs of endings. The values are those of the pair with the highest work of separation less the cost of its two cuts, which is the potential's less what the bare slabs gain in DFT. Band edges are those of the unstrained bulk crystals in HSE06, plus any spin–orbit shift from r²SCAN in VASP, lined up by the atoms' potentials in each slab's middle, and followed to the interface along any field there.", "check_against_measurements": {"summary": "The barriers were compared with published measurements on 249 pairs, whatever face was measured and with a pair's two barriers related by its measured gap, and were 0.45 eV off for electrons and 0.53 for holes (root mean square), with the largest misses on wide gaps. Their differences between two substrates under one metal beat predicting none, though for electrons only narrowly without the gaps of over 5 eV, but those between two metals on one substrate didn't: they were 0.44 eV off against 0.38, though 70% of those measured at 0.2 eV or more had the right sign. The works were compared with those of 62 pairs, mostly from liquid drops on ceramics or glass and then raised by 28% (the median by which the solid metals' calculated surface energies exceed their liquids' measured surface tensions), and were 0.76 J/m² too high on average, most of all on nitrides, SiC and diamond, and their differences were worse than predicting none (1.04 against 0.54 J/m²). The dipole is unchecked. Where two metals' barriers were calculated to differ by 0.65 eV or more, the measured difference was typically a third of that, so a ranking of metals is the calculation's, and may not hold in real contacts. The 25 electron barriers that were calculated at 0.6 eV or less, with 1.5 eV or more for holes, were 0.5 eV too low on average. About a fifth of the library was added after this comparison: most of its magnets, ordered alloys and semimetals, every crystal of over 24 atoms, and those with Pr, Nd or a noble gas. Eleven electron barriers with those metals, seven of them Cr's, were then 0.77 eV off, or 0.43 without Cr on BN, which was 2.2 eV too low. Three more were stopped unfinished.", "properties": {"electron barrier": {"bar": "missed, with an error in a change of substrate of 0.63 eV, against a bar of 0.40 and 1.31 for predicting no change", "least_change_taken_as_resolved": "0.65 eV"}, "hole barrier": {"bar": "missed, with an error in a change of substrate of 0.80 eV, against a bar of 0.40 and 1.71 for predicting no change", "least_change_taken_as_resolved": "0.8 eV"}}, "failed": {"a barrier's change between two metals on one substrate": "an error of 0.44 eV, against a bar of 0.40 and 0.38 for predicting no change", "work of separation": "an error in a change of 1.04 J/m², against a bar of 0.45 and 0.54 for predicting no change"}}, "warnings": ["Nothing tests how far the two crystals would react in time, or whether this interface could be grown. Other faces, endings or oxygen contents can give very different values."], "caution": "Some of these results are doubtful; see the notes after them.", "substrate": {"formula": "SrZn2P2", "space_group": "P-3m1", "lattice_lengths_A": [4.068, 4.068, 7.079], "face": "(0001)", "cells_in_the_ending": 1, "outer_planes_before_relaxing": "Zn, P at 0.7 Å, Sr at 2.6 Å", "on_the_relaxed_bare_face": "each element's outermost atom lies at a depth of 0.0 Å for Zn, 0.3 Å for P and 2.4 Å for Sr", "hse06_gap_eV": 1.45, "r2scan_rvv10_gap_without_spin_orbit_coupling_eV": 1.05, "spin_orbit_coupling_included": true, "bare_ionisation_energy_eV": 4.96, "bare_electron_affinity_eV": 3.52}, "film": {"formula": "Au", "space_group": "Fm-3m", "lattice_lengths_A": [4.112, 4.112, 4.112], "face": "(100)", "cells_in_the_ending": 1, "outer_planes_before_relaxing": "Au, Au at 2.1 Å", "note": "The lattice lengths are the unstrained crystal's, and the bare levels the strained film's.", "bare_work_function_eV": 5.19}, "fit": "5 cells of Au(100) on 3 of SrZn₂P₂(0001), with [001] along [11-20], in 43.0 Å² and 90 atoms; the film is strained by +2.8% and −1.1% in the plane and −1.5% along its normal", "values": {"electron_barrier_eV": 0.82, "hole_barrier_eV": 0.62, "work_of_separation_J_per_m2": 1.5, "shortest_distance_across_A": 2.53, "interface_dipole_eV": 0.84}, "standard_errors": {}, "definitions": {"electron_barrier_eV": "The substrate's conduction edge less the Fermi level.", "hole_barrier_eV": "The Fermi level less the substrate's valence edge.", "work_of_separation_J_per_m2": "The energy to part the interface into two relaxed slabs, with the film still strained.", "shortest_distance_across_A": "The shortest distance between an atom of the substrate and one of the film.", "interface_dipole_eV": "How far joining raises the film's levels against the substrate's, from where a common vacuum level puts them."}, "search": ["the learned potential PET-MAD, with D3's dispersion, relaxed 32 placings, and has a work of separation of 1.51 J/m² for this one", "SrZn₂P₂ ends, before relaxing and in one cell of its face, in Zn, P at 0.7 Å, Sr at 2.6 Å"], "other_endings": [], "bonding": "shortest distance across 2.53 Å (Au–Zn, the film's atom first); contacts within 1.17 times their covalent radii and 0.7 Å of both atoms' shortest: Au–Zn 14.0 per nm² at 2.53–2.87 Å, Au–P 7.0 per nm² at 2.62–2.79 Å", "structure": {"cell_A": [[4.068, 0.0, 0.0], [-2.034, 10.569, 0.0], [0.0, 0.0, 51.84]], "symbols": "Zn P Sr P Zn Zn P Sr P Zn Zn P Sr P Zn Zn P Sr P Zn Zn P Sr P Zn Zn P Sr P Zn Zn P Sr P Zn Zn P Sr P Zn Zn P Sr P Zn Zn P Sr P Zn Zn P Sr P Zn Zn P Sr P Zn Au Au Au Au Au Au Au Au Au Au Au Au Au Au Au Au Au Au Au Au Au Au Au Au Au Au Au Au Au Au", "substrate_atoms": 60, "positions_from_the_learned_potential_A": [[2.03, 1.18, 6.74], [-0.0, 2.35, 7.09], [4.07, 0.0, 9.15], [2.03, 1.17, 11.09], [-0.0, 2.35, 11.75], [2.03, 1.17, 13.6], [-0.0, 2.35, 14.26], [0.0, 0.0, 16.21], [2.03, 1.17, 18.16], [-0.0, 2.35, 18.83], [2.03, 1.17, 20.67], [-0.0, 2.35, 21.34], [0.0, 0.0, 23.29], [2.03, 1.17, 25.24], [-0.0, 2.35, 25.91], [2.03, 1.17, 27.75], [0.01, 2.35, 28.42], [2.01, 10.56, 30.33], [2.02, 1.17, 32.32], [0.02, 2.34, 32.82], [-0.0, 4.7, 6.74], [2.03, 5.87, 7.09], [2.03, 3.52, 9.15], [-0.0, 4.7, 11.09], [2.03, 5.87, 11.75], [-0.0, 4.7, 13.6], [2.03, 5.87, 14.26], [2.03, 3.52, 16.21], [-0.0, 4.7, 18.16], [2.03, 5.87, 18.83], [-0.0, 4.7, 20.67], [2.03, 5.87, 21.34], [2.03, 3.52, 23.29], [-0.0, 4.7, 25.24], [2.03, 5.87, 25.91], [-0.0, 4.7, 27.75], [2.03, 5.87, 28.43], [2.08, 3.53, 30.35], [0.12, 4.7, 32.36], [2.17, 5.89, 32.86], [2.03, 8.22, 6.74], [-0.0, 9.4, 7.09], [-0.0, 7.05, 9.15], [2.03, 8.22, 11.09], [-0.0, 9.39, 11.75], [2.03, 8.22, 13.6], [-0.0, 9.39, 14.26], [-0.0, 7.05, 16.21], [2.03, 8.22, 18.16], [-0.0, 9.39, 18.83], [2.03, 8.22, 20.67], [-0.0, 9.39, 21.34], [-0.0, 7.05, 23.29], [2.03, 8.22, 25.24], [-0.0, 9.39, 25.91], [2.03, 8.22, 27.75], [-0.01, 9.39, 28.42], [-0.02, 7.05, 30.36], [1.92, 8.23, 32.37], [-0.17, 9.41, 32.87], [1.23, 2.65, 45.1], [3.26, 2.65, 43.1], [1.23, 2.66, 41.06], [3.25, 2.62, 39.04], [1.2, 2.63, 37.07], [3.2, 2.7, 35.16], [1.23, 6.88, 45.1], [-0.8, 6.88, 43.1], [1.23, 6.88, 41.06], [-0.81, 6.91, 39.04], [1.22, 6.89, 37.03], [-0.8, 6.81, 35.06], [-0.8, 4.77, 45.1], [1.23, 4.76, 43.1], [-0.8, 4.77, 41.06], [1.2, 4.77, 39.06], [-0.89, 4.78, 37.05], [1.11, 4.7, 34.91], [3.26, 0.54, 45.1], [1.23, 0.54, 43.1], [3.27, 0.54, 41.06], [1.27, 0.52, 39.0], [3.35, 0.45, 36.89], [1.26, 0.64, 34.78], [-0.8, 8.99, 45.1], [1.23, 8.99, 43.1], [-0.8, 9.0, 41.06], [1.27, 9.01, 39.01], [-0.71, 9.03, 36.89], [1.37, 8.89, 34.85]], "relaxed_positions_A": [[2.03, 1.18, 6.74], [-0.0, 2.35, 7.09], [4.07, 0.0, 9.15], [2.03, 1.17, 11.09], [0.0, 2.35, 11.75], [2.03, 1.17, 13.6], [0.0, 2.35, 14.26], [0.0, 0.0, 16.21], [2.03, 1.17, 18.16], [0.0, 2.35, 18.83], [2.03, 1.17, 20.67], [0.0, 2.35, 21.34], [0.0, 0.0, 23.29], [2.03, 1.17, 25.24], [0.0, 2.35, 25.91], [2.03, 1.17, 27.75], [0.01, 2.35, 28.41], [2.01, 10.56, 30.35], [2.02, 1.18, 32.33], [0.02, 2.35, 32.85], [-0.0, 4.7, 6.74], [2.03, 5.87, 7.09], [2.03, 3.52, 9.15], [-0.0, 4.7, 11.09], [2.03, 5.87, 11.75], [0.0, 4.7, 13.6], [2.03, 5.87, 14.26], [2.03, 3.52, 16.21], [0.0, 4.7, 18.16], [2.03, 5.87, 18.83], [0.0, 4.7, 20.67], [2.03, 5.87, 21.34], [2.03, 3.52, 23.29], [0.0, 4.7, 25.24], [2.03, 5.87, 25.91], [0.0, 4.7, 27.75], [2.03, 5.87, 28.42], [2.07, 3.53, 30.37], [0.11, 4.71, 32.35], [2.16, 5.89, 32.9], [2.03, 8.22, 6.74], [-0.0, 9.4, 7.09], [-0.0, 7.05, 9.15], [2.03, 8.22, 11.09], [0.0, 9.39, 11.75], [2.03, 8.22, 13.6], [0.0, 9.39, 14.26], [0.0, 7.05, 16.21], [2.03, 8.22, 18.16], [0.0, 9.39, 18.83], [2.03, 8.22, 20.67], [0.0, 9.39, 21.34], [0.0, 7.05, 23.29], [2.03, 8.22, 25.24], [0.0, 9.39, 25.91], [2.03, 8.22, 27.75], [-0.01, 9.39, 28.41], [-0.02, 7.05, 30.37], [1.93, 8.23, 32.36], [-0.17, 9.4, 32.9], [1.22, 2.64, 45.1], [3.25, 2.64, 43.09], [1.22, 2.65, 41.06], [3.25, 2.61, 39.04], [1.19, 2.62, 37.11], [3.21, 2.71, 35.2], [1.22, 6.87, 45.1], [-0.82, 6.87, 43.09], [1.22, 6.88, 41.06], [-0.8, 6.94, 39.03], [1.23, 6.88, 37.06], [-0.77, 6.8, 35.08], [-0.82, 4.76, 45.1], [1.22, 4.76, 43.09], [-0.81, 4.76, 41.06], [1.19, 4.77, 39.07], [-0.9, 4.79, 37.09], [1.12, 4.69, 34.95], [3.25, 0.53, 45.1], [1.22, 0.53, 43.09], [3.26, 0.54, 41.06], [1.26, 0.5, 39.0], [3.37, 0.45, 36.9], [1.28, 0.65, 34.78], [-0.82, 8.99, 45.1], [1.22, 8.98, 43.09], [-0.81, 8.99, 41.06], [1.26, 9.01, 39.0], [-0.67, 9.04, 36.88], [1.39, 8.87, 34.85]], "largest_force_eV_per_A": 0.065}, "notes_on_the_results": {"known_limit": "Against measurements of liquid metals on crystals with a gap, this method's works of separation did worse than predicting no change. They are those of ideal, clean faces, and can be many times the measured ones, above all on diamond, SiC and nitrides. "}, "run_times": ["structure search with the learned potential PET-MAD and D3 (90 atoms): 81 s on 16 vCPUs (Intel Xeon).", "r²SCAN+rVV10 potentials and edges of a bulk crystal in our DFT code (5 atoms): 5 s on 16 vCPUs (AMD EPYC).", "HSE06 band edges of a bulk crystal in our DFT code (5 atoms): 10 s on 16 vCPUs (Intel Xeon).", "r²SCAN+rVV10 relaxation of a slab in our DFT code, 3 runs (30 to 90 atoms): 45 to 178 s each on 16 vCPUs (AMD EPYC, Intel Xeon).", "r²SCAN+rVV10 single point of a slab in our DFT code, 3 runs (30 to 90 atoms): 51 to 364 s each on 16 vCPUs (AMD EPYC)."]}